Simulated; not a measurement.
{"formula": "K5SiP3", "space_group": "Pnma", "property": "Bader charges", "method": {"name": "r²SCAN+rVV10, with Bader's analysis of the density", "program": "our DFT code", "known_error": "In our tests on over 100 crystals, our DFT code's and VASP's mean charges of an element differed by 0.01 e in the median, and by about 0.3 e at most, in perchlorates, where our DFT code's match a calculation with all the electrons."}, "notes": ["A Bader charge is not an oxidation state: in a salt it's usually smaller, and in an alloy it also counts how the atoms share the space.", "Our own script averages the atoms' charges, and gives any maximum of the density on a bond between two like atoms of a non-metal or metalloid to those atoms."], "caution": "The crystal's structure or ground state is in some doubt; see the notes after the results.", "values": {"mean_charges_e": {"K": 0.75, "Si": 1.7, "P": -1.82}, "mean_basin_volumes_Å3": {"K": 23.3, "Si": 13.3, "P": 45.2}}, "structure": {"cell": {"a": 14.647, "b": 5.131, "c": 14.133}, "sites": [["K", "4c", 0.0264, 0.25, 0.1273], ["K", "4c", 0.0686, 0.25, 0.4226], ["K", "4c", 0.0866, 0.25, 0.6774], ["K", "4c", 0.2723, 0.25, 0.2661], ["K", "4c", 0.3092, 0.25, 0.551], ["Si", "4c", 0.2789, 0.25, 0.9113], ["P", "4c", 0.1293, 0.25, 0.9043], ["P", "4c", 0.3454, 0.25, 0.0494], ["P", "4c", 0.3635, 0.25, 0.7828]], "relaxed_in": "r²SCAN+rVV10", "starting_structure": "a guess, made by putting other elements into another crystal's structure, and relaxing or resizing it with learned potentials"}, "ground_state": {"method": "r²SCAN+rVV10", "program": "our DFT code", "energy_above_hull_meV_per_atom": 0, "magnetic_order": "none"}, "notes_on_the_results": {"notes": ["The remaining notes are on the crystal's structure and ground state.", "At its size, the gap in r²SCAN+rVV10 is typically 20 to 40% too narrow, by our tests, and can be under half the real one."]}, "run_times": {"this_property": ["Our DFT code, r²SCAN+rVV10 single point with Bader charges (36 atoms, 40 k-points): 47 s on 16 vCPUs (Intel Xeon)."]}}